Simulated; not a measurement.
{"reaction": "Ir(Me-amd)(CO)2 + CH3CH2I → Ir(Me-amd)(C2H5)I(CO)2", "what": "Oxidative addition in the gas: the metal inserts into the C–I bond of CH3CH2I.", "abbreviations": {"Me-amd": "N,N'-dimethylacetamidinate, C4H9N2"}, "about": "One reaction of two uncharged molecules in the gas. The first is a precursor for atomic layer or chemical vapour deposition, a fragment of one or the product of its earlier exchanges, and the other a co-reactant, etchant, by-product or radical that it may meet. Such reactions run where doses overlap, and are only analogues of those on a surface. The reaction was listed by rule, so the same pair may react faster in another way, and its molecules may never have been made. Each is taken as a monomer, though some, such as BH3 and many of Al's, dimerise. Formulas show which atoms are joined, and no multiple bonds.", "method": {"program": "PySCF 2.15.1, in Gaussian basis sets with density fitting. Elements beyond Kr have scalar-relativistic core potentials, and lighter ones no relativity.", "search": "The learned potential OrbMol-v2 searched each molecule's shapes, conformers and spins. It sought the path from random guesses with the bonds half made, and by drawing the free molecules together, and followed each saddle down on both sides. Isomers of one complex are taken to interconvert freely.", "structures": "The lowest few forms of each molecule and the lowest path's saddles were relaxed in ωB97X-D3(BJ), in def2-TZVP with def2-SVP on C and H. So were that path's intermediates, and the reactants' complex and the deepest one where the potential binds them by over 34 kJ/mol, in one whole spin. That functional also gave the harmonic vibrations (by finite differences), the dipoles, the Mayer bond orders and the Hirshfeld charges, whose free atoms are spherical, spin-restricted Hartree–Fock ones.", "energies": "Single points on those structures in def2-TZVPD, with no counterpoise correction. ωB97M-V is the main method, and each molecule has the spin that is lowest in it. Open shells are unrestricted, and so is a singlet saddle, pair's complex or molecule with a partly filled d shell, where ωB97X-D3(BJ) finds that lower. Those states were tested for stability only in that functional, from which the others start. The d⁰ molecules of Cr, Ru and Os were tested too, unless a doubt says otherwise, but are taken as open shells only where all four functionals prefer that by 8 kJ/mol or more, since exact exchange favours it. Other singlet molecules are restricted and untested. r²SCAN has no exact exchange, and usually puts barriers too low. Spin–orbit coupling is left out, but for the levels of free O, OH and halogen atoms, which are from separate first-order PBE0 runs in our DFT code.", "thermal_terms": "Ideal gases at 1 bar, of rigid rotors with unscaled harmonic vibrations, each in one conformer. The entropy of modes under about 100 cm⁻¹ is damped by Grimme's formula. All the methods share these terms.", "rates": "Transition-state theory from the free reactants over each saddle, with Eckart's tunnelling. That is in series with their meeting, as hard spheres 5 Å across, and with the products' parting, by detailed balance with such a meeting (or for a single product, with its falling apart at kT/h). They're forward rates, in the limit of high pressure, with any complex in a steady state. An error of 10 kJ/mol changes one eightfold at 300 °C. The shared entropies' error can be tenfold too, and isn't in the spread."}, "known_errors": ["Against measurements on small molecules, ωB97M-V missed three of our five marks. Its reaction enthalpies are off by 7 kJ/mol on average (8%) in 27 cases with no transition metal, which passed, and by 20 (24%) in 14 with one, which missed. Its 16 rates of abstraction are off threefold on average, which passed. Its 12 other rates are off twentyfold, and their changes between like cases by 106%, which missed. The worst are its only two of transition metals: Ti(NMe2)4 with NH3 is ten million times too slow, for no known reason, and Fe(CO)4 with H2, which changes spin, 20,000 times too fast. Its 20 activation energies are off by 7 kJ/mol (42%), which missed. In that order CCSD(T), which lacks that Ti case, is off by 6%, 16%, elevenfold, eightfold and 21%. Four more cases have no calculated rate. Nearly all the rates are of silanes and germanes, and none is of Mo, W, Ru, Rh or Ir, nor of an exchange between centres, a silylation, an addition to an oxo or a transfer of O.", "In 47 random cases with a rate, most of them small, a separate search from other random starts gave one over ten times higher in 1 (2%), by 300,000 times, and over ten times lower in 2.", "DFT refines only the potential's lowest saddle for a stage, unless that fails. "], "molecules": {"Ir(Me-amd)(CO)2": {"spin": "singlet", "charges_e": ["Ir +0.06"], "dipole_D": 4.9, "symmetry_number": 1}, "CH3CH2I": {"spin": "singlet", "reacting_bonds": ["C–I 2.13 Å, order 1.03"], "charges_e": ["C -0.08"], "dipole_D": 1.91, "symmetry_number": 1}, "Ir(Me-amd)(C2H5)I(CO)2": {"spin": "singlet", "reacting_bonds": ["Ir–C 2.11 Å, order 0.82", "Ir–I 2.73 Å, order 0.65"], "charges_e": ["Ir +0.24"], "dipole_D": 4.99, "symmetry_number": 1}}, "the_parted_bond_in_the_product": "C–I 4.83 Å, order 0.14", "reaction_enthalpy_at_298_K_kJ_mol": {"ωB97M-V": -104.7, "PW6B95-D3(BJ)": -90.5, "PBE0-D3(BJ)": -100.6, "r²SCAN-D4": -102.3, "range": "14.2 kJ/mol, 14% of their mean size", "signs": "agree"}, "of_which_zero_point_kJ_mol": 5.9, "reaction_entropy_at_298_K_J_mol_K": -190.9, "ωB97M-V_reaction_free_energy_at_1_bar_kJ_mol": {"100 °C": -33.0, "200 °C": -13.5, "300 °C": 5.8, "400 °C": 25.0}, "paths": [{"whole_spin": "singlet", "tries": 176, "path": "The lowest found. A lower one may exist.", "stages": [{"saddle_between": "the reactants' complex and the product, by descents in DFT", "imaginary_mode_cm-1": "470i", "enthalpy_over_the_free_reactants_at_298_K_kJ_mol": {"ωB97M-V": 163.0, "PW6B95-D3(BJ)": 152.4, "PBE0-D3(BJ)": 149.0, "r²SCAN-D4": 137.2, "range": "25.8 kJ/mol, 17% of their mean size", "signs": "agree"}, "of_which_zero_point_kJ_mol": -1.3, "entropy_at_298_K_J_mol_K": -183.5, "parting": ["C–I 2.53 Å, order 0.66"], "forming": ["Ir–C 2.67 Å, order 0.30", "Ir–I 2.76 Å, order 0.47"], "charge_on_the_first_reactants_atoms_e": -0.04, "structure_Å": "Ir 0.00 0.00 0.00; C -1.16 2.96 0.78; H -0.52 2.94 1.67; H -0.71 3.67 0.06; H -2.14 3.36 1.09; N -1.27 1.63 0.24; C -2.21 1.24 -0.63; C -3.44 2.05 -0.93; H -4.03 2.20 0.00; H -3.16 3.04 -1.32; H -4.09 1.56 -1.67; N -1.89 0.07 -1.14; C -2.69 -0.79 -1.97; H -2.21 -0.94 -2.95; H -3.71 -0.40 -2.14; H -2.78 -1.78 -1.49; C 1.53 1.01 -0.28; O 2.45 1.67 -0.46; C 0.93 -1.58 -0.38; O 1.49 -2.55 -0.61; C 1.55 -0.86 2.83; H 1.37 -1.94 2.80; H 2.30 -0.60 2.08; H 1.95 -0.63 3.84; C 0.27 -0.08 2.65; H -0.39 -0.12 3.52; H 0.39 0.97 2.36; I -1.59 -1.49 1.69"}], "lowest_complexes_found": [{"what": "the reactants' complex", "enthalpy_over_the_free_reactants_at_298_K_kJ_mol": {"ωB97M-V": -28.3, "PW6B95-D3(BJ)": -28.9, "PBE0-D3(BJ)": -26.7, "r²SCAN-D4": -25.1, "range": "3.8 kJ/mol, 14% of their mean size", "signs": "agree"}, "entropy_at_298_K_J_mol_K": -163.6, "parting": ["C–I 2.13 Å, order 1.02"], "forming": ["Ir–C 3.73 Å, order 0.00", "Ir–I 4.96 Å, order 0.00"], "charge_on_the_first_reactants_atoms_e": 0.0}]}], "rates": {"°C": [100, 200, 300, 400], "log10_rate_constant_cm3_per_molecule_and_s": {"ωB97M-V": [-38.8, -33.9, -30.7, -28.4], "PW6B95-D3(BJ)": [-37.4, -32.7, -29.7, -27.5], "PBE0-D3(BJ)": [-36.9, -32.4, -29.4, -27.3], "r²SCAN-D4": [-35.2, -31.1, -28.3, -26.4], "range": [3.6, 2.8, 2.4, 2.0]}, "ωB97M-V_log10_chance_per_collision": [-29.2, -24.3, -21.1, -18.8], "ωB97M-V_limited_at_300_°C_by": "a saddle", "ωB97M-V_tunnelling_factor_at_the_highest_saddle": [1.2, 1.1, 1.1, 1.0]}, "doubts": ["A single product has to lose its energy in collisions, so at a reactor's low pressure the rate can be far lower, or the product may fall apart in another way.", "Only side-on paths were sought, and none by attack on the carbon's back or by radicals.", "Some of these results are doubtful; see the notes after them."], "notes_on_the_results": {"doubts": ["The product's values are for its lowest isomer, whose new ligands are 173° apart. The path may end in a higher isomer that has them side by side, and no way between the two was sought."]}, "run_times": ["search over shapes, conformers and spins, with the learned potential OrbMol-v2, 2 runs (8 to 20 atoms): 19 to 117 s each on 4 vCPUs (AMD EPYC).", "ωB97X-D3(BJ) relaxations and vibrations, and single points in four functionals, in PySCF, 2 runs (20 to 28 atoms): 1,633 to 9,482 s each on 16 vCPUs (AMD EPYC, Intel Xeon).", "ωB97X-D3(BJ) relaxations and vibrations, and single points in four functionals, in PySCF (8 atoms): 100 s on 4 vCPUs (AMD EPYC).", "search over shapes, conformers and spins, with the learned potential OrbMol-v2 (28 atoms): 203 s on 16 vCPUs (AMD EPYC).", "search for a reaction's path, with the learned potential OrbMol-v2, 2 runs (28 atoms): 1,180 to 1,712 s each on 16 vCPUs (AMD EPYC, Intel Xeon).", "ωB97X-D3(BJ) saddle search and vibrations, and single points in four functionals, in PySCF (28 atoms): 10,886 s on 16 vCPUs (AMD EPYC).", "ωB97X-D3(BJ) relaxation of a complex, its vibrations, and single points in four functionals, in PySCF (28 atoms): 7,967 s on 16 vCPUs (AMD EPYC)."]}